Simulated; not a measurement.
{"formula": "FrBr", "space_group": "Fm-3m", "property": "Bader charges", "method": {"name": "r²SCAN+rVV10, with Bader's analysis of the density", "program": "our DFT code", "known_error": "In our tests on over 100 crystals, our DFT code's and VASP's mean charges of an element differed by 0.01 e in the median, and by about 0.3 e at most, in perchlorates, where our DFT code's match a calculation with all the electrons."}, "notes": ["A Bader charge is not an oxidation state: in a salt it's usually smaller, and in an alloy it also counts how the atoms share the space.", "Our own script averages the atoms' charges, and gives any maximum of the density on a bond between two like atoms of a non-metal or metalloid to those atoms.", "The values leave out spin–orbit coupling.", "The remaining notes are on the crystal's structure and ground state.", "Nearly all the compounds of Fr from which the hull is built are copies of like elements' compounds, so a missing competing phase is likelier than usual.", "The gap of a halide in r²SCAN+rVV10 is typically 25 to 35% too narrow, by our tests.", "With spin–orbit coupling a gap in r²SCAN+rVV10 is usually too narrow, so it needn't be nearer the real one than the gap without."], "values": {"mean_charges_e": {"Fr": 0.84, "Br": -0.84}, "mean_basin_volumes_Å3": {"Fr": 46.3, "Br": 48.5}}, "structure": {"cell": {"a": 7.369}, "sites": [["Fr", "4a", 0, 0, 0], ["Br", "4b", 0.5, 0.5, 0.5]], "relaxed_in": "r²SCAN+rVV10", "starting_structure": "a guess, made by putting other elements into another crystal's structure, with its cell estimated from like compounds, by learned potentials and a fit to DFT's volumes"}, "ground_state": {"method": "r²SCAN+rVV10", "program": "our DFT code", "energy_above_hull_meV_per_atom": 55, "magnetic_order": "none"}, "notes_on_the_results": {"notes": ["The basins leave out 5% of the cell, where the density is under 0.001 electrons per bohr³.", "The remaining notes are on the crystal's structure and ground state.", "The crystal lies 55 meV per atom above another structure of this formula, one built by analogy with a form of CsBr, in space group Pm-3m."]}, "run_times": {"this_property": ["Our DFT code, r²SCAN+rVV10 single point with Bader charges (2 atoms, 7×7×7 k-mesh): 6 s on 4 vCPUs (Intel Xeon)."]}}